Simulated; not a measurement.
{"material": "V2AlC", "structure_type": "211 MAX phase", "space_group": "P6_3/mmc (194)", "method": "Plane-wave PAW DFT, on a perfect, fully ordered crystal. r²SCAN, PBEsol and RPBE each relaxed it at 0 K within its space group, and searched its primitive cell for a lower electronic or magnetic state. Each keeps its own lattice. The main method is r²SCAN, whose lattice and moments any further method takes, with no such search. Spin–orbit coupling is left out unless it's named. The values are thermal means at 295 K over the interpolated bands' Fermi surface, of both spins. ρλ is the resistivity times the mean free path if every state has the same path, and at equal specularity and reflection a lower one usually means that walls and grain boundaries cost less. Its mean is that of the mean conductivity. The ballistic conductance is per area of the named plane. Sheets are counted in the double-zone scheme where the space group sticks bands together. A separate HSE06 run did search for a lower state, and the doubts give its result. These values have no lab check of their own.", "conventional_cell_by_method": {"r²SCAN": {"a_A": 2.8852, "c_A": 13.1186}, "PBEsol": {"a_A": 2.878, "c_A": 13.0266}, "RPBE": {"a_A": 2.9233, "c_A": 13.2296}}, "primitive_cell_in_r²SCAN": {"vectors_A": [[2.8852, 0.0, 0.0], [-1.4426, 2.4987, 0.0], [0.0, 0.0, 13.1186]], "fractional_sites": [["Al", 0.3333, 0.6667, 0.25], ["Al", 0.6667, 0.3333, 0.75], ["V", 0.3333, 0.6667, 0.5856], ["V", 0.6667, 0.3333, 0.4144], ["V", 0.6667, 0.3333, 0.0856], ["V", 0.3333, 0.6667, 0.9144], ["C", 0.0, 0.0, 0.0], ["C", 0.0, 0.0, 0.5]]}, "doubts": ["Some of these results are doubtful; see the notes after them."], "by_method": {"r²SCAN": {"rho_lambda_1e-16_ohm_m2": {"along a": 8.82, "along c": 31.2, "mean": 11.6}, "ballistic_conductance_1e15_S_m2": {"(0001)": 0.331, "(10-10)": 0.759, "(11-20)": 0.758, "(10-11)": 0.75, "mean over all planes": 0.647}, "area_of_both_spins_per_A2": 26.4, "mean_speed_1e5_m_s": 3.96, "states_per_eV_and_atom": 0.626}, "PBEsol": {"rho_lambda_1e-16_ohm_m2": {"along a": 9.3, "along c": 29.6, "mean": 12.1}, "ballistic_conductance_1e15_S_m2": {"(0001)": 0.344, "(10-10)": 0.726, "(11-20)": 0.722, "(10-11)": 0.717, "mean over all planes": 0.622}, "area_of_both_spins_per_A2": 25.4, "mean_speed_1e5_m_s": 3.9, "states_per_eV_and_atom": 0.593}, "RPBE": {"rho_lambda_1e-16_ohm_m2": {"along a": 9.63, "along c": 29.3, "mean": 12.4}, "ballistic_conductance_1e15_S_m2": {"(0001)": 0.343, "(10-10)": 0.703, "(11-20)": 0.698, "(10-11)": 0.695, "mean over all planes": 0.605}, "area_of_both_spins_per_A2": 24.6, "mean_speed_1e5_m_s": 3.69, "states_per_eV_and_atom": 0.641}, "r²SCAN with spin–orbit coupling": {"rho_lambda_1e-16_ohm_m2": {"along a": 8.83, "along c": 31.9, "mean": 11.6}, "ballistic_conductance_1e15_S_m2": {"(0001)": 0.323, "(10-10)": 0.758, "(11-20)": 0.756, "(10-11)": 0.748, "mean over all planes": 0.645}, "area_of_both_spins_per_A2": 26.3, "mean_speed_1e5_m_s": 3.95, "states_per_eV_and_atom": 0.627}, "LAK": {"rho_lambda_1e-16_ohm_m2": {"along a": 8.78, "along c": 31.4, "mean": 11.6}, "ballistic_conductance_1e15_S_m2": {"(0001)": 0.328, "(10-10)": 0.761, "(11-20)": 0.761, "(10-11)": 0.752, "mean over all planes": 0.649}, "area_of_both_spins_per_A2": 26.5, "mean_speed_1e5_m_s": 4.08, "states_per_eV_and_atom": 0.605}, "TASK": {"rho_lambda_1e-16_ohm_m2": {"along a": 8.78, "along c": 31.2, "mean": 11.5}, "ballistic_conductance_1e15_S_m2": {"(0001)": 0.331, "(10-10)": 0.762, "(11-20)": 0.76, "(10-11)": 0.753, "mean over all planes": 0.649}, "area_of_both_spins_per_A2": 26.5, "mean_speed_1e5_m_s": 4.19, "states_per_eV_and_atom": 0.594}, "HSE06": {"rho_lambda_1e-16_ohm_m2": {"along a": 8.7, "along c": 32.1, "mean": 11.5}, "ballistic_conductance_1e15_S_m2": {"(0001)": 0.321, "(10-10)": 0.767, "(11-20)": 0.766, "(10-11)": 0.757, "mean over all planes": 0.652}, "area_of_both_spins_per_A2": 26.6, "mean_speed_1e5_m_s": 4.87, "states_per_eV_and_atom": 0.489}}, "mean_rho_lambda": {"range_across_methods_as_percent_of_their_mean": 7.7, "over_copper's_in_the_same_functional": {"r²SCAN": 1.76, "PBEsol": 1.85, "RPBE": 1.79, "r²SCAN with spin–orbit coupling": 1.77, "LAK": 1.75, "TASK": 1.76, "HSE06": 1.75}}, "sheets_in_r²SCAN_at_0_K_with_at_least_1_percent_of_the_area": [{"copies": 1, "form": "open", "percent_of_the_area": 100.0, "mean_speed_1e5_m_s": 3.84}], "percent_of_the_projected_states_within_0.1_eV_of_the_Fermi_level_in_r²SCAN": {"Al p": 4, "Al d": 1, "V s": 1, "V p": 1, "V d": 92, "C p": 2}, "notes_on_the_results": {"doubts": ["In HSE06 the program warned of a possible lower state, with a gap or unpaired spins, though true metals can get that warning too. A search of the primitive cell found one 1.2 meV an atom lower, with moments of up to 0.19 µB. All other HSE06 values here are of the higher state. In HSE06 the lower one's mean ρλ is 13.4e-16 Ω m², or 1.17 times the higher one's. Hybrids tend to overstate metals' magnetism, and no finer mesh was tried, so the real crystal may have no such state."]}, "run_times": ["r²SCAN relaxation of the crystal, with a search for lower electronic states, in the DFT code (8 atoms): 50 s on 32 vCPUs (AMD EPYC).", "PBEsol relaxation of the crystal, with a search for lower electronic states, in the DFT code (8 atoms): 39 s on 32 vCPUs (AMD EPYC).", "RPBE relaxation of the crystal, with a search for lower electronic states, in the DFT code (8 atoms): 41 s on 32 vCPUs (AMD EPYC).", "r²SCAN Fermi surface, in the DFT code (8 atoms): 21 s on 16 vCPUs (AMD EPYC).", "PBEsol Fermi surface, in the DFT code (8 atoms): 14 s on 16 vCPUs (AMD EPYC).", "RPBE Fermi surface, in the DFT code (8 atoms): 11 s on 16 vCPUs (AMD EPYC).", "r²SCAN with spin–orbit coupling Fermi surface, in the DFT code (8 atoms): 30 s on 16 vCPUs (AMD EPYC).", "LAK Fermi surface, in the DFT code (8 atoms): 14 s on 16 vCPUs (AMD EPYC).", "TASK Fermi surface, in the DFT code (8 atoms): 18 s on 16 vCPUs (AMD EPYC).", "HSE06 Fermi surface, in the DFT code (8 atoms): 37 s on 16 vCPUs (AMD EPYC).", "HSE06 Fermi surface after a search for lower electronic states, in the DFT code (8 atoms): 386 s on 16 vCPUs (AMD EPYC)."]}